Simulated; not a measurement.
{"reaction": "Si(CH3)4 + BH3 → SiH(CH3)3 + BH2CH3", "what": "Exchange of ligands in the gas: CH3 on Si changes places with H on the B of BH3.", "about": "One reaction of two uncharged molecules in the gas. The first is a precursor for atomic layer or chemical vapour deposition, a fragment of one or the product of its earlier exchanges, and the other a co-reactant, etchant, by-product or radical that it may meet. Such reactions run where doses overlap, and are only analogues of those on a surface. The reaction was listed by rule, so the same pair may react faster in another way, and its molecules may never have been made. Each is taken as a monomer, though some, such as BH3 and many of Al's, dimerise. Formulas show which atoms are joined, and no multiple bonds.", "method": {"program": "PySCF 2.15.1, in Gaussian basis sets with density fitting. Elements beyond Kr have scalar-relativistic core potentials, and lighter ones no relativity.", "search": "The learned potential OrbMol-v2 searched each molecule's shapes, conformers and spins. It sought the path from random guesses with the bonds half made, and by drawing the free molecules together, and followed each saddle down on both sides. Isomers of one complex are taken to interconvert freely.", "structures": "The lowest few forms of each molecule and the lowest path's saddles were relaxed in ωB97X-D3(BJ), in def2-TZVP with def2-SVP on C and H. So were that path's intermediates, and the reactants' complex and the deepest one where the potential binds them by over 34 kJ/mol, in one whole spin. That functional also gave the harmonic vibrations (by finite differences), the dipoles, the Mayer bond orders and the Hirshfeld charges, whose free atoms are spherical, spin-restricted Hartree–Fock ones.", "energies": "Single points on those structures in def2-TZVPD, with no counterpoise correction. ωB97M-V is the main method, and each molecule has the spin that is lowest in it. Open shells are unrestricted, and so is a singlet saddle, pair's complex or molecule with a partly filled d shell, where ωB97X-D3(BJ) finds that lower. Those states were tested for stability only in that functional, from which the others start. The d⁰ molecules of Cr, Ru and Os were tested too, unless a doubt says otherwise, but are taken as open shells only where all four functionals prefer that by 8 kJ/mol or more, since exact exchange favours it. Other singlet molecules are restricted and untested. r²SCAN has no exact exchange, and usually puts barriers too low. Spin–orbit coupling is left out, but for the levels of free O, OH and halogen atoms, which are from separate first-order PBE0 runs in our DFT code.", "CCSD(T)": "On restricted Hartree–Fock orbitals with a frozen core, in def2-TZVPP, plus MP2's change on going to def2-QZVPP. It isn't extrapolated to a complete basis. Transition metals' outer s and p shells, and the d shells of Ga to Br and In to I, are correlated in these valence bases with no counterpoise correction, which overbinds their saddles and complexes (by up to 26 kJ/mol, or 39%, in a few tests in MP2).", "thermal_terms": "Ideal gases at 1 bar, of rigid rotors with unscaled harmonic vibrations, each in one conformer. The entropy of modes under about 100 cm⁻¹ is damped by Grimme's formula. All the methods share these terms.", "rates": "Transition-state theory from the free reactants over each saddle, with Eckart's tunnelling. That is in series with their meeting, as hard spheres 5 Å across, and with the products' parting, by detailed balance with such a meeting (or for a single product, with its falling apart at kT/h). They're forward rates, in the limit of high pressure, with any complex in a steady state. An error of 10 kJ/mol changes one eightfold at 300 °C. The shared entropies' error can be tenfold too, and isn't in the spread."}, "known_errors": ["Against measurements on small molecules, ωB97M-V missed three of our five marks. Its reaction enthalpies are off by 7 kJ/mol on average (8%) in 27 cases with no transition metal, which passed, and by 20 (24%) in 14 with one, which missed. Its 16 rates of abstraction are off threefold on average, which passed. Its 12 other rates are off twentyfold, and their changes between like cases by 106%, which missed. The worst are its only two of transition metals: Ti(NMe2)4 with NH3 is ten million times too slow, for no known reason, and Fe(CO)4 with H2, which changes spin, 20,000 times too fast. Its 20 activation energies are off by 7 kJ/mol (42%), which missed. In that order CCSD(T), which lacks that Ti case, is off by 6%, 16%, elevenfold, eightfold and 21%. Four more cases have no calculated rate. Nearly all the rates are of silanes and germanes, and none is of Mo, W, Ru, Rh or Ir, nor of an exchange between centres, a silylation, an addition to an oxo or a transfer of O.", "In 47 random cases with a rate, most of them small, a separate search from other random starts gave one over ten times higher in 1 (2%), by 300,000 times, and over ten times lower in 2.", "DFT refines only the potential's lowest saddle for a stage, unless that fails. "], "molecules": {"Si(CH3)4": {"spin": "singlet", "reacting_bonds": ["Si–C 1.88 Å, order 1.12"], "charges_e": ["Si +0.39"], "dipole_D": 0.0, "symmetry_number": 12}, "BH3": {"spin": "singlet", "reacting_bonds": ["B–H 1.20 Å, order 0.98"], "charges_e": ["B +0.18"], "dipole_D": 0.0, "symmetry_number": 6}, "SiH(CH3)3": {"spin": "singlet", "reacting_bonds": ["Si–H 1.49 Å, order 0.94"], "charges_e": ["Si +0.36"], "dipole_D": 0.64, "symmetry_number": 3}, "BH2CH3": {"spin": "singlet", "reacting_bonds": ["B–C 1.56 Å, order 1.16"], "charges_e": ["B +0.18"], "dipole_D": 0.71, "symmetry_number": 1}}, "reaction_enthalpy_at_298_K_kJ_mol": {"ωB97M-V": -9.2, "PW6B95-D3(BJ)": -12.9, "PBE0-D3(BJ)": -12.7, "r²SCAN-D4": -12.6, "CCSD(T)": -6.7, "range": "6.2 kJ/mol, 57% of their mean size", "signs": "agree"}, "of_which_zero_point_kJ_mol": 3.0, "reaction_entropy_at_298_K_J_mol_K": 35.9, "ωB97M-V_reaction_free_energy_at_1_bar_kJ_mol": {"100 °C": -22.5, "200 °C": -25.9, "300 °C": -29.2, "400 °C": -32.5}, "paths": [{"whole_spin": "singlet", "tries": 128, "path": "The lowest found. A lower one may exist.", "stages": [{"imaginary_mode_cm-1": "199i", "enthalpy_over_the_free_reactants_at_298_K_kJ_mol": {"ωB97M-V": 49.5, "PW6B95-D3(BJ)": 41.3, "PBE0-D3(BJ)": 34.2, "r²SCAN-D4": 39.5, "CCSD(T)": 59.6, "range": "25.4 kJ/mol, 57% of their mean size", "signs": "agree"}, "of_which_zero_point_kJ_mol": 17.6, "entropy_at_298_K_J_mol_K": -144.4, "parting": ["Si–C 2.03 Å, order 0.67", "B–H 1.21 Å, order 0.72"], "forming": ["Si–H 1.99 Å, order 0.20", "B–C 1.85 Å, order 0.54"], "other_bonds_between_the_two": ["Si–B 2.36 Å, order 0.27"], "charge_on_the_first_reactants_atoms_e": 0.25, "structure_Å": "C 0.00 0.00 0.00; H 0.02 0.64 0.90; H -0.54 -0.93 0.25; H -0.59 0.53 -0.77; Si 1.73 -0.32 -0.71; C 1.42 -1.43 -2.18; H 1.47 -2.48 -1.87; H 2.16 -1.28 -2.97; H 0.41 -1.24 -2.59; C 2.36 -1.24 0.99; H 3.15 -1.76 1.55; H 2.09 -0.39 1.62; H 1.54 -1.97 0.96; C 2.41 1.40 -1.01; H 1.60 2.11 -1.21; H 2.95 1.75 -0.11; H 3.12 1.42 -1.85; B 3.81 -1.28 -0.16; H 3.59 -0.76 -1.23; H 4.65 -0.64 0.44; H 4.01 -2.46 -0.32"}], "lowest_complexes_found": [{"what": "the products' complex", "enthalpy_over_the_free_reactants_at_298_K_kJ_mol": {"ωB97M-V": -36.7, "PW6B95-D3(BJ)": -47.6, "PBE0-D3(BJ)": -56.7, "r²SCAN-D4": -52.0, "range": "20.0 kJ/mol, 41% of their mean size", "signs": "agree"}, "entropy_at_298_K_J_mol_K": -118.4, "parting": ["Si–C 3.39 Å, order 0.00", "B–H 1.31 Å, order 0.41"], "forming": ["Si–H 1.61 Å, order 0.52", "B–C 1.60 Å, order 1.15"], "other_bonds_between_the_two": ["Si–B 2.28 Å, order 0.30", "Si–H 2.08 Å, order 0.20"], "charge_on_the_first_reactants_atoms_e": 0.15}]}], "rates": {"°C": [100, 200, 300, 400], "log10_rate_constant_cm3_per_molecule_and_s": {"ωB97M-V": [-20.9, -19.3, -18.3, -17.5], "PW6B95-D3(BJ)": [-19.8, -18.4, -17.5, -16.9], "PBE0-D3(BJ)": [-18.8, -17.6, -16.9, -16.3], "r²SCAN-D4": [-19.5, -18.2, -17.4, -16.7], "CCSD(T)": [-22.3, -20.4, -19.2, -18.3], "range": [3.5, 2.8, 2.3, 2.0]}, "ωB97M-V_log10_chance_per_collision": [-11.7, -10.2, -9.2, -8.4], "ωB97M-V_limited_at_300_°C_by": "a saddle", "ωB97M-V_tunnelling_factor_at_the_highest_saddle": [1.0, 1.0, 1.0, 1.0]}, "run_times": ["search over shapes, conformers and spins, with the learned potential OrbMol-v2, 4 runs (4 to 17 atoms): 12 to 30 s each on 4 vCPUs (AMD EPYC, Intel Xeon).", "ωB97X-D3(BJ) relaxations and vibrations, and single points in four functionals, in PySCF (17 atoms): 282 s on 8 vCPUs (AMD EPYC).", "ωB97X-D3(BJ) relaxations and vibrations, and single points in four functionals, in PySCF, 3 runs (4 to 14 atoms): 14 to 213 s each on 4 vCPUs (AMD EPYC, Intel Xeon).", "search for a reaction's path, with the learned potential OrbMol-v2, 2 runs (21 atoms): 755 to 802 s each on 16 vCPUs (AMD EPYC).", "ωB97X-D3(BJ) saddle search and vibrations, and single points in four functionals, in PySCF (21 atoms): 842 s on 8 vCPUs (AMD EPYC).", "ωB97X-D3(BJ) relaxation of a complex, its vibrations, and single points in four functionals, in PySCF (21 atoms): 1,290 s on 8 vCPUs (AMD EPYC).", "CCSD(T) in a triple-zeta basis, and MP2 in that and a quadruple-zeta one, in PySCF, 2 runs (17 to 21 atoms): 1,135 to 3,073 s each on 16 vCPUs (AMD EPYC).", "CCSD(T) in a triple-zeta basis, and MP2 in that and a quadruple-zeta one, in PySCF, 2 runs (4 to 7 atoms): 5 to 24 s each on 4 vCPUs (AMD EPYC).", "CCSD(T) in a triple-zeta basis, and MP2 in that and a quadruple-zeta one, in PySCF (14 atoms): 525 s on 8 vCPUs (Intel Xeon)."]}